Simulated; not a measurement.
{"material": "Pm-3m BaMoO₃(111) on P3₁21 GeO₂(10-10)", "family": "metals on semiconductors and insulators", "design": {"substrate": "GeO2 P3_121", "film": "BaMoO3", "fit": 1}, "method": "One abrupt interface between two stoichiometric slabs in vacuum, at 0 K, with the film strained to the substrate. Indices are on the axes of each space group's standard setting. Each crystal was relaxed beforehand in r²SCAN+rVV10 in VASP. The learned potential PET-MAD ranked its faces and endings, and with D3 chose the arrangement, and but for magnetic metals and some other magnets set the film's thinning and inner displacements and each slab's far face, which DFT holds as they are. r²SCAN+rVV10 in our DFT code (PAW, 480 eV, dipole correction) relaxed up to 6 Å on each side of the interface, and the same atoms of each slab alone, for up to three pairs of endings. The values are those of the pair with the highest work of separation less the cost of its two cuts, which is the potential's less what the bare slabs gain in DFT. Band edges are those of the unstrained bulk crystals in HSE06, plus any spin–orbit shift from r²SCAN in VASP, lined up by the atoms' potentials in each slab's middle, and followed to the interface along any field there.", "check_against_measurements": {"summary": "The barriers were compared with published measurements on 249 pairs, whatever face was measured and with a pair's two barriers related by its measured gap, and were 0.45 eV off for electrons and 0.53 for holes (root mean square), with the largest misses on wide gaps. Their differences between two substrates under one metal beat predicting none, though for electrons only narrowly without the gaps of over 5 eV, but those between two metals on one substrate didn't: they were 0.44 eV off against 0.38, though 70% of those measured at 0.2 eV or more had the right sign. The works were compared with those of 62 pairs, mostly from liquid drops on ceramics or glass and then raised by 28% (the median by which the solid metals' calculated surface energies exceed their liquids' measured surface tensions), and were 0.76 J/m² too high on average, most of all on nitrides, SiC and diamond, and their differences were worse than predicting none (1.04 against 0.54 J/m²). The dipole is unchecked. Where two metals' barriers were calculated to differ by 0.65 eV or more, the measured difference was typically a third of that, so a ranking of metals is the calculation's, and may not hold in real contacts. The 25 electron barriers that were calculated at 0.6 eV or less, with 1.5 eV or more for holes, were 0.5 eV too low on average. About a fifth of the library was added after this comparison: most of its magnets, ordered alloys and semimetals, every crystal of over 24 atoms, and those with Pr, Nd or a noble gas. Eleven electron barriers with those metals, seven of them Cr's, were then 0.77 eV off, or 0.43 without Cr on BN, which was 2.2 eV too low. Three more were stopped unfinished.", "properties": {"electron barrier": {"bar": "missed, with an error in a change of substrate of 0.63 eV, against a bar of 0.40 and 1.31 for predicting no change", "least_change_taken_as_resolved": "0.65 eV"}, "hole barrier": {"bar": "missed, with an error in a change of substrate of 0.80 eV, against a bar of 0.40 and 1.71 for predicting no change", "least_change_taken_as_resolved": "0.8 eV"}}, "failed": {"a barrier's change between two metals on one substrate": "an error of 0.44 eV, against a bar of 0.40 and 0.38 for predicting no change", "work of separation": "an error in a change of 1.04 J/m², against a bar of 0.45 and 0.54 for predicting no change"}}, "known_limit": "Against measurements of liquid metals on crystals with a gap, this method's works of separation did worse than predicting no change. They are those of ideal, clean faces, and can be many times the measured ones, above all on diamond, SiC and nitrides.", "warnings": ["Nothing tests how far the two crystals would react in time, or whether this interface could be grown. Other faces, endings or oxygen contents can give very different values."], "caution": "Some of these results are doubtful; see the notes after them.", "substrate": {"formula": "GeO2", "space_group": "P3_121", "lattice_lengths_A": [4.927, 4.927, 5.651], "face": "(10-10)", "cells_in_the_ending": 1, "outer_planes_before_relaxing": "O, GeO at 0.5 Å, GeO at 1.2 Å, O at 1.6 Å", "on_the_relaxed_bare_face": "each element's outermost atom lies at a depth of 0.0 Å for O and 0.6 Å for Ge", "hse06_gap_eV": 5.43, "r2scan_rvv10_gap_without_spin_orbit_coupling_eV": 4.14, "spin_orbit_coupling_included": true, "bare_ionisation_energy_eV": 9.72, "bare_electron_affinity_eV": 4.28}, "film": {"formula": "BaMoO3", "space_group": "Pm-3m", "lattice_lengths_A": [4.03, 4.03, 4.03], "face": "(111)", "cells_in_the_ending": 1, "outer_planes_before_relaxing": "Mo, BaO₃ at 1.2 Å, Mo at 2.3 Å", "on_the_relaxed_bare_face": "each element's outermost atom lies at a depth of 0.0 Å for Mo, 0.6 Å for O and 0.9 Å for Ba", "note": "The lattice lengths are the unstrained crystal's, and the bare levels the strained film's.", "bare_work_function_eV": 4.03}, "fit": "2 cells of BaMoO₃(111) on 2 of GeO₂(10-10), with [10-1] along [0001], in 55.7 Å² and 140 atoms; the film is strained by −0.2% and −0.9% in the plane and +0.5% along its normal", "values": {"electron_barrier_eV": 1.1, "hole_barrier_eV": 4.33, "work_of_separation_J_per_m2": 3.08, "shortest_distance_across_A": 1.96, "interface_dipole_eV": -1.36}, "standard_errors": {}, "definitions": {"electron_barrier_eV": "The substrate's conduction edge less the Fermi level.", "hole_barrier_eV": "The Fermi level less the substrate's valence edge.", "work_of_separation_J_per_m2": "The energy to part the interface into two relaxed slabs, with the film still strained.", "shortest_distance_across_A": "The shortest distance between an atom of the substrate and one of the film.", "interface_dipole_eV": "How far joining raises the film's levels against the substrate's, from where a common vacuum level puts them."}, "search": ["the learned potential PET-MAD, with D3's dispersion, relaxed 64 placings of 4 pairs of endings, and has a work of separation of 3.03 J/m² for this one", "GeO₂ ends, before relaxing and in one cell of its face, in O, GeO at 0.5 Å, GeO at 1.2 Å, O at 1.6 Å", "BaMoO₃ ends, before relaxing and in one cell of its face, in Mo, BaO₃ at 1.2 Å, Mo at 2.3 Å"], "other_endings": ["in the same DFT with GeO₂ ending in O, Ge at 0.4 Å, O at 0.7 Å, O at 1.7 Å, which ranks 0.98 J/m² behind: electron barrier 1.09 eV, hole barrier 4.34 eV, dipole −1.34 eV and work of separation 2.37 J/m², with a bare ionisation energy of 9.70 eV for GeO₂ and Mo–O nearest across (its joined cell's furthest atom, of O, moved 0.68 Å; less sure, for states deep in a bare slab's gap and a rearranged bare slab)"], "bonding": "shortest distance across 1.96 Å (Mo–O, the film's atom first); contacts within 1.17 times their covalent radii and 0.7 Å of both atoms' shortest: Mo–O 9.0 per nm² at 1.96–2.35 Å, Mo–Ge 1.8 per nm² at 2.53 Å, Ba–O 1.8 per nm² at 2.83 Å, Ba–Ge 3.6 per nm² at 3.18–3.53 Å", "structure": {"cell_A": [[0.0, 5.651, 0.0], [-9.855, 0.0, 0.0], [0.0, 0.0, 44.8]], "symbols": "O Ge O O O Ge Ge O O O Ge O O O Ge Ge O O O Ge O O O Ge Ge O O O Ge O O O Ge Ge O O O Ge O O O Ge Ge O O O Ge O O O Ge Ge O O O Ge O O O Ge Ge O O O Ge O O O Ge Ge O O O Ge O O O Ge Ge O O O Ge O O O Ge Ge O O Ba O O O Mo Ba O O O Mo Ba O O O Mo Ba O O O Mo Ba O O O Mo Ba O O O Mo Ba O O O Mo Ba O O O Mo Ba O O O Mo Ba O O O Mo", "substrate_atoms": 90, "positions_from_the_learned_potential_A": [[-1.49, 0.48, 6.54], [-5.71, 1.82, 7.44], [-0.94, 3.28, 6.51], [-4.06, 1.38, 7.79], [-3.21, 4.32, 7.92], [-1.56, 4.62, 7.43], [-4.01, 5.58, 8.81], [-0.71, 4.97, 8.96], [-1.47, 2.23, 8.98], [-3.31, 0.4, 10.31], [-2.27, 1.8, 10.46], [-3.22, 3.22, 10.81], [-1.17, 1.4, 11.77], [-0.56, 4.26, 12.12], [-3.83, 3.77, 12.35], [-1.36, 0.0, 12.81], [-3.02, 5.16, 13.04], [-3.63, 2.37, 13.39], [-0.74, 0.49, 14.36], [-4.66, 1.88, 14.71], [-0.74, 3.28, 15.07], [-3.63, 1.4, 16.03], [-3.02, 4.26, 16.38], [-1.36, 3.77, 16.62], [-3.83, 0.0, 17.08], [-0.56, 5.16, 17.31], [-1.17, 2.37, 17.66], [-3.2, 0.49, 18.63], [-2.2, 1.88, 18.98], [-3.2, 3.28, 19.33], [-1.17, 1.4, 20.3], [-0.56, 4.26, 20.65], [-3.83, 3.77, 20.89], [-1.37, 0.01, 21.32], [-3.02, 5.16, 21.57], [-3.67, 2.43, 22.02], [-0.75, 0.52, 22.88], [-4.54, 1.71, 23.35], [-0.19, 3.24, 23.82], [-3.33, 0.9, 24.3], [-2.3, 4.06, 25.44], [-0.62, 3.65, 25.44], [-3.04, 0.02, 25.79], [-9.62, 4.94, 26.4], [-9.81, 2.33, 26.51], [-6.41, 0.48, 6.54], [-0.78, 1.82, 7.44], [-5.86, 3.28, 6.51], [-8.99, 1.38, 7.79], [-8.13, 4.32, 7.92], [-6.49, 4.62, 7.43], [-8.94, 5.58, 8.81], [-5.63, 4.97, 8.96], [-6.39, 2.23, 8.98], [-8.24, 0.4, 10.31], [-7.2, 1.8, 10.46], [-8.15, 3.22, 10.81], [-6.1, 1.4, 11.77], [-5.49, 4.26, 12.12], [-8.75, 3.77, 12.35], [-6.29, 0.0, 12.81], [-7.95, 5.16, 13.04], [-8.56, 2.37, 13.39], [-5.66, 0.49, 14.36], [-9.59, 1.88, 14.71], [-5.66, 3.28, 15.07], [-8.56, 1.4, 16.03], [-7.95, 4.26, 16.38], [-6.29, 3.77, 16.62], [-8.75, 0.0, 17.08], [-5.49, 5.16, 17.31], [-6.1, 2.37, 17.66], [-8.13, 0.49, 18.63], [-7.13, 1.88, 18.98], [-8.13, 3.28, 19.33], [-6.1, 1.4, 20.3], [-5.49, 4.26, 20.65], [-8.75, 3.77, 20.89], [-6.29, 0.01, 21.33], [-7.94, 5.14, 21.61], [-8.5, 2.3, 21.82], [-5.69, 0.48, 22.9], [-9.39, 1.73, 23.18], [-5.44, 3.02, 24.17], [-8.34, 0.98, 24.34], [-7.19, 3.58, 26.59], [-5.59, 3.44, 25.85], [-8.24, 0.82, 26.08], [-4.78, 4.96, 26.34], [-4.83, 2.19, 26.81], [-3.97, 0.78, 38.29], [-6.47, 2.14, 38.12], [-3.89, 3.61, 38.12], [-6.47, 5.07, 38.12], [-2.32, 3.61, 37.24], [-5.6, 3.61, 36.0], [-3.15, 2.18, 35.91], [-5.59, 0.78, 35.91], [-3.15, 5.03, 35.91], [-3.96, 0.78, 34.74], [-2.32, 3.61, 33.6], [-4.79, 5.02, 33.61], [-2.32, 0.79, 33.61], [-4.78, 2.2, 33.6], [-5.61, 3.61, 32.45], [-3.95, 0.78, 31.31], [-6.44, 2.2, 31.29], [-3.96, 3.6, 31.26], [-6.45, 5.02, 31.3], [-2.29, 3.62, 30.01], [-5.6, 3.61, 29.02], [-3.11, 2.15, 28.95], [-5.6, 0.76, 29.07], [-3.14, 5.02, 28.94], [-4.02, 0.81, 27.94], [-8.9, 3.61, 38.29], [-1.54, 4.97, 38.12], [-8.82, 0.79, 38.12], [-1.54, 2.25, 38.12], [-7.25, 0.78, 37.24], [-0.68, 0.78, 36.0], [-8.08, 5.01, 35.91], [-0.66, 3.61, 35.91], [-8.08, 2.21, 35.91], [-8.89, 3.61, 34.74], [-7.25, 0.79, 33.6], [-9.72, 2.2, 33.61], [-7.25, 3.61, 33.61], [-9.71, 5.02, 33.6], [-0.68, 0.79, 32.42], [-8.91, 3.61, 31.29], [-1.49, 5.03, 31.24], [-8.92, 0.78, 31.27], [-1.48, 2.2, 31.24], [-7.28, 0.78, 30.09], [-0.69, 0.79, 28.74], [-8.04, 5.01, 28.97], [-0.59, 3.64, 28.91], [-8.06, 2.2, 28.98], [-8.79, 3.62, 27.86]], "relaxed_positions_A": [[-1.49, 0.48, 6.54], [-5.71, 1.82, 7.44], [-0.94, 3.28, 6.51], [-4.06, 1.38, 7.79], [-3.21, 4.32, 7.92], [-1.56, 4.62, 7.43], [-4.01, 5.58, 8.81], [-0.71, 4.97, 8.96], [-1.47, 2.23, 8.98], [-3.31, 0.4, 10.31], [-2.27, 1.8, 10.46], [-3.22, 3.22, 10.81], [-1.17, 1.4, 11.77], [-0.56, 4.26, 12.12], [-3.83, 3.77, 12.35], [-1.36, 0.0, 12.81], [-3.02, 5.16, 13.04], [-3.63, 2.37, 13.39], [-0.74, 0.49, 14.36], [-4.66, 1.88, 14.71], [-0.74, 3.28, 15.07], [-3.63, 1.4, 16.03], [-3.02, 4.26, 16.38], [-1.36, 3.77, 16.62], [-3.83, 0.0, 17.08], [-0.56, 5.16, 17.31], [-1.17, 2.37, 17.66], [-3.2, 0.49, 18.63], [-2.2, 1.88, 18.98], [-3.2, 3.28, 19.33], [-1.17, 1.4, 20.3], [-0.56, 4.26, 20.65], [-3.83, 3.77, 20.89], [-1.36, 0.01, 21.34], [-3.02, 5.17, 21.55], [-3.66, 2.42, 21.99], [-0.73, 0.52, 22.88], [-4.51, 1.72, 23.35], [-0.16, 3.24, 23.79], [-3.29, 0.89, 24.26], [-2.32, 4.04, 25.33], [-0.63, 3.64, 25.41], [-3.04, -0.01, 25.76], [-9.66, 4.95, 26.35], [-9.84, 2.32, 26.47], [-6.41, 0.48, 6.54], [-0.78, 1.82, 7.44], [-5.86, 3.28, 6.51], [-8.99, 1.38, 7.79], [-8.13, 4.32, 7.92], [-6.49, 4.62, 7.43], [-8.94, 5.58, 8.81], [-5.63, 4.97, 8.96], [-6.39, 2.23, 8.98], [-8.24, 0.4, 10.31], [-7.2, 1.8, 10.46], [-8.15, 3.22, 10.81], [-6.1, 1.4, 11.77], [-5.49, 4.26, 12.12], [-8.75, 3.77, 12.35], [-6.29, 0.0, 12.81], [-7.95, 5.16, 13.04], [-8.56, 2.37, 13.39], [-5.66, 0.49, 14.36], [-9.59, 1.88, 14.71], [-5.66, 3.28, 15.07], [-8.56, 1.4, 16.03], [-7.95, 4.26, 16.38], [-6.29, 3.77, 16.62], [-8.75, 0.0, 17.08], [-5.49, 5.16, 17.31], [-6.1, 2.37, 17.66], [-8.13, 0.49, 18.63], [-7.13, 1.88, 18.98], [-8.13, 3.28, 19.33], [-6.1, 1.4, 20.3], [-5.49, 4.26, 20.65], [-8.75, 3.77, 20.89], [-6.28, 0.01, 21.35], [-7.94, 5.14, 21.6], [-8.49, 2.29, 21.79], [-5.67, 0.49, 22.9], [-9.35, 1.72, 23.18], [-5.42, 3.03, 24.14], [-8.28, 0.98, 24.31], [-7.2, 3.59, 26.53], [-5.6, 3.44, 25.82], [-8.26, 0.82, 26.07], [-4.78, 4.96, 26.29], [-4.83, 2.19, 26.76], [-3.96, 0.79, 38.26], [-6.46, 2.15, 38.09], [-3.88, 3.62, 38.09], [-6.46, 5.08, 38.09], [-2.31, 3.62, 37.21], [-5.6, 3.62, 35.97], [-3.15, 2.19, 35.88], [-5.58, 0.79, 35.88], [-3.14, 5.04, 35.87], [-3.95, 0.79, 34.71], [-2.31, 3.62, 33.57], [-4.78, 5.03, 33.57], [-2.31, 0.8, 33.57], [-4.78, 2.2, 33.57], [-5.6, 3.62, 32.44], [-3.94, 0.79, 31.28], [-6.44, 2.21, 31.27], [-3.96, 3.62, 31.24], [-6.44, 5.03, 31.28], [-2.3, 3.62, 29.98], [-5.61, 3.61, 29.0], [-3.12, 2.17, 28.94], [-5.63, 0.78, 29.04], [-3.17, 5.03, 28.91], [-4.05, 0.82, 27.93], [-8.89, 3.62, 38.26], [-1.53, 4.98, 38.09], [-8.81, 0.8, 38.09], [-1.53, 2.26, 38.09], [-7.24, 0.79, 37.21], [-0.67, 0.79, 35.97], [-8.07, 5.02, 35.88], [-0.65, 3.62, 35.88], [-8.07, 2.22, 35.87], [-8.88, 3.62, 34.71], [-7.24, 0.79, 33.57], [-9.71, 2.2, 33.57], [-7.24, 3.62, 33.57], [-9.7, 5.03, 33.57], [-0.68, 0.79, 32.41], [-8.91, 3.62, 31.26], [-1.49, 5.04, 31.2], [-8.91, 0.79, 31.24], [-1.48, 2.2, 31.21], [-7.29, 0.79, 30.05], [-0.72, 0.8, 28.74], [-8.06, 5.02, 28.95], [-0.62, 3.65, 28.87], [-8.07, 2.21, 28.97], [-8.81, 3.62, 27.84]], "largest_force_eV_per_A": 0.069}, "notes_on_the_results": {"warnings": ["The joined cell has rearranged, moving an atom of O in GeO₂ by 1.9 Å, and another search could end elsewhere.", "The crystals have begun to react or mix, and the values include that. These atoms have lost at least half of their shortest bonds to their own crystal, and are bonded to the other: 1 O of GeO₂ (from Ge to Mo).", "Alone, the slab of GeO₂ has rearranged, moving an atom of O by 2.2 Å. Its bare levels are that slab's, and the work is measured against it."]}, "run_times": ["structure search with the learned potential PET-MAD and D3 (140 atoms): 465 s on 16 vCPUs (AMD EPYC).", "r²SCAN+rVV10 potentials and edges of a bulk crystal in our DFT code (9 atoms): 4 s on 16 vCPUs (AMD EPYC).", "HSE06 band edges of a bulk crystal in our DFT code (9 atoms): 9 s on 16 vCPUs (AMD EPYC).", "r²SCAN+rVV10 relaxation of a slab in our DFT code, 5 runs (50 to 140 atoms): 76 to 495 s each on 16 vCPUs (AMD EPYC, Intel Xeon).", "r²SCAN+rVV10 single point of a slab in our DFT code, 5 runs (50 to 140 atoms): 89 to 374 s each on 16 vCPUs (AMD EPYC, Intel Xeon)."]}